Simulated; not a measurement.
{"formula": "Zr6Sn2P", "space_group": "P-62m", "property": "orbital make-up of the electronic states", "method": {"name": "r²SCAN, with Löwdin's projections of the states", "program": "our DFT code", "known_error": "In our tests on 61 crystals, our DFT code and VASP agreed within 0.05 eV on a centre and 1 point on a share nine times in ten, but another choice of orbitals often changes a share by 10 to 60% of itself, and typically moves a centre by 0.1 eV, or by 0.3 for an early metal's d and 0.7 for a metal's p."}, "notes": ["Our DFT code projects the states on free atoms' orbitals, made orthogonal by Löwdin's method, and our own script averages over energy, so counts and shares are approximate.", "A shell's centre is the mean energy of the middle 80% of its filled states, over all its element's atoms, and its marks are the means around their 10% and 90% points. Its count includes its share of the bonds, so a formally empty shell has one too.", "Energies are from the Fermi level, and states are counted down to −17 eV. A shell may have gaps between its marks, so its centre is a mean and needn't be a level. Weight in a distant band can pull a mark far out, and the centre too.", "Densities of states are of both spins, and are converged to about 5%, except beside narrow peaks and in dips. Those at the Fermi level are averaged over about 0.1 eV, so beside a steep edge they take in its tail.", "The rest of the states lies in shells that aren't named, such as most elements' outer s, or in no orbital, as between the atoms. Most metals' empty p shells aren't projected on, so their neighbours' counts and shares take in part of that weight.", "These states are calculated without spin–orbit coupling, which would split Sn 5p."], "structure": {"cell": {"a": 7.609, "c": 3.853}, "sites": [["Zr", "3f", 0.2419, 0, 0], ["Zr", "3g", 0.6111, 0, 0.5], ["Sn", "2c", "1/3", "2/3", 0], ["P", "1b", 0, 0, 0.5]], "relaxed_in": "r²SCAN", "starting_structure": "a guess, made by putting other elements into another crystal's structure, and relaxing or resizing it with learned potentials"}, "values": {"filled_shells": {"Zr 4d": {"electrons_per_atom": 3.1, "centre_eV": -1.74, "lower_mark_eV": -5.1, "upper_mark_eV": -0.5}, "Sn 5s": {"electrons_per_atom": 1.3, "centre_eV": -8.0, "lower_mark_eV": -8.7, "upper_mark_eV": -5.9}, "Sn 5p": {"electrons_per_atom": 3.0, "centre_eV": -2.68, "lower_mark_eV": -4.3, "upper_mark_eV": -1.2}, "P 3p": {"electrons_per_atom": 3.7, "centre_eV": -4.36, "lower_mark_eV": -5.1, "upper_mark_eV": -2.6}}, "states_at_the_fermi_level_per_eV_per_atom": 0.32, "mean_states_per_eV_per_atom_in_ranges_from_the_fermi_level": {"−1.5 to 0 eV": 0.98, "−0.3 to 0 eV": 0.38, "0 to 0.3 eV": 0.39, "0 to 1.5 eV": 0.68}, "shares_at_the_fermi_level_percent": {"Zr 4d": 86, "Sn 5p": 8, "P 3p": 1, "the rest": 5}, "states_at_the_fermi_level_per_eV_per_atom_of_its_element": {"Zr 4d": 0.41, "Sn 5s": 0.003, "Sn 5p": 0.11, "P 3p": 0.029}}, "ground_state": {"method": "r²SCAN", "program": "our DFT code", "energy_above_hull_meV_per_atom": 0, "magnetic_order": "none"}, "notes_on_the_results": {"notes": ["Within 1.5 eV of the Fermi level the density of states, per eV and atom and averaged over about 0.1 eV, is highest (1.75) at −1.15 eV. It stays above half of that from −1.33 to −0.58 eV. Within 1.5 eV of the Fermi level it is lowest (0.29) at the upper end of that range."]}, "run_times": {"this_property": ["Our DFT code, r²SCAN single point with density of states (9 atoms, 324 k-points, 1,700-point k-mesh for the density of states): 24 s on 16 vCPUs (AMD EPYC)."]}}